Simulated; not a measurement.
{"formula": "TaSeAt", "space_group": "F-43m", "property": "orbital make-up of the electronic states", "method": {"name": "r²SCAN+rVV10, with Löwdin's projections of the states", "program": "our DFT code", "known_error": "In our tests on 61 crystals, our DFT code and VASP agreed within 0.05 eV on a centre and 1 point on a share nine times in ten, but another choice of orbitals often changes a share by 10 to 60% of itself, and typically moves a centre by 0.1 eV, or by 0.3 for an early metal's d and 0.7 for a metal's p."}, "notes": ["Our DFT code projects the states on free atoms' orbitals, made orthogonal by Löwdin's method, and our own script averages over energy, so counts and shares are approximate.", "A shell's centre is the mean energy of the middle 80% of its filled states, over all its element's atoms, and its marks are the means around their 10% and 90% points. Its count includes its share of the bonds, so a formally empty shell has one too.", "Energies are from the Fermi level, and states are counted down to −17 eV. A shell may have gaps between its marks, so its centre is a mean and needn't be a level. Weight in a distant band can pull a mark far out, and the centre too.", "Densities of states are of both spins, and are converged to about 5%, except beside narrow peaks and in dips. Those at the Fermi level are averaged over about 0.1 eV, so beside a steep edge they take in its tail.", "The rest of the states lies in shells that aren't named, such as most elements' outer s, or in no orbital, as between the atoms. Most metals' empty p shells aren't projected on, so their neighbours' counts and shares take in part of that weight.", "These states are calculated without spin–orbit coupling, which would split At 6p, Se 4p and Ta 5d.", "The remaining notes are on the crystal's structure and ground state.", "Nearly all the compounds of At from which the hull is built are copies of like elements' compounds, so a missing competing phase is likelier than usual.", "Spin–orbit coupling, left out unless a result names it, is strong in At. In our r²SCAN tests it raised four astatides' formation energies by 0.2 eV per At atom, lowered KAtF₄'s by as much, and narrowed the astatides' gaps by up to 0.9 eV.", "r²SCAN+rVV10 can give a metal moments that are too large, or that the real one lacks, and can choose the wrong order."], "caution": "The crystal's structure or ground state is in some doubt; see the notes after the results.", "structure": {"cell": {"a": 10.95}, "sites": [["Ta", "16e", 0.0952, 0.0952, 0.0952], ["Se", "16e", 0.8687, 0.8687, 0.8687], ["At", "16e", 0.3744, 0.3744, 0.3744]], "relaxed_in": "r²SCAN+rVV10", "starting_structure": "a guess, made by putting other elements into another crystal's structure, with its cell estimated from like compounds, by learned potentials and a fit to DFT's volumes"}, "values": {"filled_shells": {"Ta 5d": {"electrons_per_atom": 4.0, "centre_eV": -3.01, "lower_mark_eV": null, "upper_mark_eV": -0.5}, "Se 4p": {"electrons_per_atom": 4.3, "centre_eV": -4.08, "lower_mark_eV": -5.9, "upper_mark_eV": -2.4}, "At 6p": {"electrons_per_atom": 5.1, "centre_eV": -3.72, "lower_mark_eV": -5.8, "upper_mark_eV": -1.9}}, "states_at_the_fermi_level_per_eV_per_atom": 0.64, "mean_states_per_eV_per_atom_in_ranges_from_the_fermi_level": {"−1.5 to 0 eV": 0.34, "−0.3 to 0 eV": 0.38, "0 to 0.3 eV": 0.41, "0 to 1.5 eV": 0.24}, "shares_at_the_fermi_level_percent": {"Ta 5d": 79, "Se 4p": 12, "At 6p": 5, "the rest": 4}, "states_at_the_fermi_level_per_eV_per_atom_of_its_element": {"Ta 5d": 1.52, "Se 4p": 0.23, "At 6p": 0.094}}, "ground_state": {"method": "r²SCAN+rVV10", "program": "our DFT code", "energy_above_hull_meV_per_atom": 0, "magnetic_order": "antiferromagnetic", "kind_of_order_is_decided_in_this_method": false}, "notes_on_the_results": {"notes": ["Part of Ta 5d lies far down, among the s bands, which pull its lower mark down to −7.7 eV, so that isn't given as a value.", "Within 1.5 eV of the Fermi level the density of states, per eV and atom and averaged over about 0.1 eV, is highest (1.08) at +0.35 eV. It stays above half of that from +0.28 to +0.47 eV. Unaveraged, it is under 0.002, as in a gap or a very light band, from about +0.48 to +1.23 eV.", "The remaining notes are on the crystal's structure and ground state.", "The magnetic order is undecided, since the lowest states are too close to rank with confidence.", "In its magnetic order, a distortion strains the crystal by up to 0.5% and shifts atoms by up to 0.04 Å, which is averaged out in the structure that is given.", "Spin–orbit coupling takes the ground state's density of states at the Fermi level from 0.64 to 0.49 per eV per atom."]}, "run_times": {"this_property": ["Our DFT code, r²SCAN+rVV10 single point with density of states (24 atoms, 100 k-points, 486-point k-mesh for the density of states, spin-polarised): 5.6 min on 16 vCPUs (Intel Xeon)."]}}